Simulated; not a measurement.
{"material": "P4/nmm BaHI(001) on Fm-3m GeTe(100)", "family": "junctions of semiconductors and insulators", "design": {"substrate": "GeTe Fm-3m", "film": "BaHI", "fit": 1}, "method": "One abrupt interface between two stoichiometric slabs in vacuum, at 0 K, with the film strained to the substrate. Indices are on the axes of each space group's standard setting. Each crystal was relaxed beforehand in r²SCAN+rVV10 in VASP. The learned potential PET-MAD ranked its faces and endings, and with D3 chose the arrangement, and but for magnetic metals and some other magnets set the film's thinning and inner displacements and each slab's far face, which DFT holds as they are. r²SCAN+rVV10 in our DFT code (PAW, 480 eV, dipole correction) relaxed up to 6 Å on each side of the interface, and the same atoms of each slab alone, for up to three pairs of endings. The values are those of the pair with the highest work of separation less the cost of its two cuts, which is the potential's less what the bare slabs gain in DFT. Band edges are those of the unstrained bulk crystals in HSE06, plus any spin–orbit shift from r²SCAN in VASP, lined up by the atoms' potentials in each slab's middle, and followed to the interface along any field there.", "check_against_measurements": {"summary": "The valence offsets were compared with published measurements on 103 pairs, whatever face was measured, and the conduction offsets on 40, many of them derived from measured gaps. They were 0.91 and 0.93 eV off (root mean square). Half of the valence offsets were within 0.38 eV, but 19 missed by over 1 eV, and the worst by 3.9 eV. Sorted afterwards, those with a face that is said to be made neutral by a partly filled plane, or with a warning of a field, did no better than predicting no change, and those with a gap of over 6 eV were about 1.2 eV off. The work and the dipole are unchecked. About a fifth of the library was added after this comparison: most of its magnets, ordered alloys and semimetals, every crystal of over 24 atoms, and those with Pr, Nd or a noble gas.", "properties": {"valence offset": {"bar": "missed, with a mean error in a change of 0.92 eV, against a bar of 0.35 and 1.76 for predicting no change", "least_change_taken_as_resolved": "0.95 eV"}, "conduction offset": {"bar": "missed, with a mean error in a change of 0.70 eV, against a bar of 0.35 and 1.42 for predicting no change", "least_change_taken_as_resolved": "0.95 eV"}}}, "known_limit": "Our DFT code often warns that a k-mesh, which is shifted off Γ, lacks the crystal's symmetry. For 107 bulk crystals with that warning, the HSE06 gaps were within 0.1 eV of VASP's. Its effect on the slabs is untested.", "warnings": ["Spin–orbit coupling may close or invert GeTe's gap, which these edges don't allow for, so they may be out by a few tenths of an eV.", "Nothing tests how far the two crystals would react in time, or whether this interface could be grown. Other faces, endings or oxygen contents can give very different values."], "substrate": {"formula": "GeTe", "space_group": "Fm-3m", "lattice_lengths_A": [5.945, 5.945, 5.945], "face": "(100)", "cells_in_the_ending": 1, "outer_planes_before_relaxing": "GeTe, GeTe at 3.0 Å", "on_the_relaxed_bare_face": "each element's outermost atom lies at a depth of 0.0 Å for Te and 0.2 Å for Ge", "hse06_gap_eV": 0.28, "r2scan_rvv10_gap_without_spin_orbit_coupling_eV": 0.12, "spin_orbit_coupling_included": true, "bare_ionisation_energy_eV": 4.33, "bare_electron_affinity_eV": 4.05}, "film": {"formula": "BaHI", "space_group": "P4/nmm", "lattice_lengths_A": [4.715, 4.715, 7.7], "face": "(001)", "cells_in_the_ending": 1, "outer_planes_before_relaxing": "I, Ba at 1.3 Å, H₂ at 2.6 Å", "on_the_relaxed_bare_face": "each element's outermost atom lies at a depth of 0.0 Å for I, 1.4 Å for Ba and 2.7 Å for H", "note": "The lattice lengths are the unstrained crystal's, and the bare levels the strained film's.", "hse06_gap_eV": 3.49, "r2scan_rvv10_gap_without_spin_orbit_coupling_eV": 3.06, "spin_orbit_coupling_included": true, "bare_ionisation_energy_eV": 6.11, "bare_electron_affinity_eV": 2.61}, "fit": "4 cells of BaHI(001) on 5 of GeTe(100), with [010] along [01-3], in 88.3 Å² and 152 atoms; the film is strained by −0.3% and −0.3% in the plane and +0.6% along its normal", "values": {"valence_offset_eV": -1.91, "conduction_offset_eV": 1.3, "work_of_separation_J_per_m2": 0.23, "shortest_distance_across_A": 3.52, "interface_dipole_eV": -0.14, "alignment": "straddling (type I), with the lower conduction edge in GeTe and the higher valence edge in GeTe"}, "standard_errors": {}, "definitions": {"valence_offset_eV": "The film's valence edge less the substrate's.", "conduction_offset_eV": "The film's conduction edge less the substrate's.", "work_of_separation_J_per_m2": "The energy to part the interface into two relaxed slabs, with the film still strained.", "shortest_distance_across_A": "The shortest distance between an atom of the substrate and one of the film.", "interface_dipole_eV": "How far joining raises the film's levels against the substrate's, from where a common vacuum level puts them."}, "search": ["the learned potential PET-MAD, with D3's dispersion, relaxed 32 placings, and has a work of separation of 0.19 J/m² for this one", "GeTe ends, before relaxing and in one cell of its face, in GeTe, GeTe at 3.0 Å", "BaHI ends, before relaxing and in one cell of its face, in I, Ba at 1.3 Å, H₂ at 2.6 Å"], "other_endings": [], "bonding": "shortest distance across 3.52 Å (I–Ge, the film's atom first); contacts within 1.17 times their covalent radii and 0.7 Å of both atoms' shortest: none", "structure": {"cell_A": [[4.204, 8.407, 0.0], [-8.407, 4.204, 0.0], [0.0, 0.0, 60.48]], "symbols": "Ge Te Ge Te Ge Te Ge Te Ge Te Ge Te Ge Te Ge Te Ge Te Ge Te Ge Te Ge Te Ge Te Ge Te Ge Te Ge Te Ge Te Ge Te Ge Te Ge Te Ge Te Ge Te Ge Te Ge Te Ge Te Ge Te Ge Te Ge Te Ge Te Ge Te Ge Te Ge Te Ge Te Ge Te Ge Te Ge Te Ge Te Ge Te Ge Te Ge Te I Ba H H Ba I I Ba H H Ba I I Ba H H Ba I I Ba H H Ba I I Ba H H Ba I I Ba H H Ba I I Ba H H Ba I I Ba H H Ba I I Ba H H Ba I I Ba H H Ba I I Ba H H Ba I I Ba H H Ba I", "substrate_atoms": 80, "positions_from_the_learned_potential_A": [[-2.1, 6.47, 7.89], [-4.2, 4.08, 7.71], [-4.21, 4.3, 10.55], [-2.1, 6.2, 10.67], [-2.1, 6.31, 13.69], [-4.2, 4.2, 13.69], [-4.2, 4.2, 16.66], [-2.1, 6.31, 16.66], [-2.1, 6.31, 19.64], [-4.2, 4.2, 19.64], [-4.2, 4.2, 22.61], [-2.1, 6.31, 22.61], [-2.11, 6.35, 25.74], [-4.22, 4.08, 25.62], [-4.2, 4.29, 28.41], [-2.11, 6.12, 28.58], [-2.1, 10.68, 7.89], [-4.2, 8.29, 7.71], [-4.21, 8.5, 10.55], [-2.1, 10.41, 10.67], [-2.1, 10.51, 13.69], [-4.2, 8.41, 13.69], [-4.2, 8.41, 16.66], [-2.1, 10.51, 16.66], [-2.1, 10.51, 19.64], [-4.2, 8.41, 19.64], [-4.2, 8.41, 22.61], [-2.1, 10.51, 22.61], [-2.12, 10.58, 25.74], [-4.2, 8.28, 25.66], [-4.2, 8.55, 28.43], [-2.11, 10.38, 28.61], [-6.3, 6.47, 7.89], [-4.2, 12.49, 7.71], [-0.0, 0.09, 10.55], [-6.3, 6.2, 10.67], [-6.31, 6.31, 13.69], [0.0, 0.0, 13.69], [0.0, 0.0, 16.66], [-6.31, 6.31, 16.66], [-6.31, 6.31, 19.64], [0.0, 0.0, 19.64], [0.0, 0.0, 22.61], [-6.31, 6.31, 22.61], [-6.29, 6.36, 25.75], [-4.21, 12.5, 25.66], [0.0, 0.14, 28.45], [-6.28, 6.14, 28.61], [2.1, 6.47, 7.89], [0.0, 4.08, 7.71], [-0.0, 4.3, 10.55], [2.1, 6.2, 10.67], [2.1, 6.31, 13.69], [0.0, 4.2, 13.69], [0.0, 4.2, 16.66], [2.1, 6.31, 16.66], [2.1, 6.31, 19.64], [0.0, 4.2, 19.64], [0.0, 4.2, 22.61], [2.1, 6.31, 22.61], [2.09, 6.37, 25.71], [0.0, 4.06, 25.65], [0.01, 4.32, 28.42], [2.1, 6.17, 28.47], [-2.1, 2.27, 7.89], [0.0, 8.29, 7.71], [-0.0, 8.5, 10.55], [-2.1, 2.0, 10.67], [-2.1, 2.1, 13.69], [0.0, 8.41, 13.69], [0.0, 8.41, 16.66], [-2.1, 2.1, 16.66], [-2.1, 2.1, 19.64], [0.0, 8.41, 19.64], [0.0, 8.41, 22.61], [-2.1, 2.1, 22.61], [-2.12, 2.16, 25.73], [-0.02, 8.28, 25.66], [-0.02, 8.54, 28.44], [-2.13, 1.96, 28.58], [1.07, 9.05, 52.77], [-4.19, 3.8, 51.34], [-1.03, 10.1, 50.04], [-2.09, 2.75, 50.04], [1.06, 9.05, 48.7], [-4.19, 3.8, 47.43], [1.07, 9.05, 44.97], [-4.19, 3.8, 43.67], [-1.03, 10.1, 42.33], [-2.08, 2.74, 42.33], [1.07, 9.05, 40.99], [-4.19, 3.8, 39.69], [1.07, 9.05, 37.23], [-4.19, 3.8, 35.97], [-1.03, 10.13, 34.62], [-2.1, 2.76, 34.63], [1.06, 9.08, 33.32], [-4.17, 3.83, 31.93], [-1.03, 4.85, 52.77], [-2.09, 8.0, 51.34], [-3.14, 5.9, 50.04], [0.01, 6.95, 50.04], [-1.04, 4.85, 48.7], [-2.08, 8.0, 47.43], [-1.03, 4.85, 44.97], [-2.08, 8.0, 43.67], [-3.13, 5.9, 42.33], [0.02, 6.95, 42.33], [-1.03, 4.85, 40.99], [-2.08, 8.0, 39.69], [-1.03, 4.85, 37.23], [-2.09, 8.01, 35.94], [-3.15, 5.9, 34.63], [0.01, 6.96, 34.64], [-1.05, 4.86, 33.33], [-2.08, 8.02, 32.05], [-3.13, 11.15, 52.77], [0.02, 1.69, 51.34], [3.17, 8.0, 50.04], [-6.29, 4.85, 50.04], [-3.14, 11.15, 48.7], [0.02, 1.69, 47.43], [-3.13, 11.15, 44.97], [0.02, 1.69, 43.67], [3.17, 8.0, 42.33], [-6.29, 4.85, 42.33], [-3.13, 11.15, 40.99], [0.02, 1.69, 39.69], [-3.13, 11.15, 37.23], [0.02, 1.69, 35.94], [3.17, 8.01, 34.63], [-6.28, 4.84, 34.62], [-3.12, 11.17, 33.29], [0.0, 1.7, 32.05], [-5.24, 6.95, 52.77], [2.12, 5.9, 51.34], [1.07, 3.79, 50.04], [-4.19, 9.05, 50.04], [-5.24, 6.95, 48.7], [2.12, 5.9, 47.43], [-5.24, 6.95, 44.97], [2.12, 5.9, 43.67], [1.07, 3.8, 42.33], [-4.19, 9.05, 42.33], [-5.24, 6.95, 40.99], [2.12, 5.9, 39.69], [-5.24, 6.95, 37.23], [2.12, 5.9, 35.92], [1.05, 3.78, 34.64], [-4.17, 9.05, 34.62], [-5.24, 6.95, 33.3], [2.11, 5.9, 32.14]], "relaxed_positions_A": [[-2.1, 6.47, 7.89], [-4.2, 4.08, 7.71], [-4.21, 4.3, 10.55], [-2.1, 6.2, 10.67], [-2.1, 6.31, 13.69], [-4.2, 4.2, 13.69], [-4.2, 4.2, 16.66], [-2.1, 6.31, 16.66], [-2.1, 6.31, 19.64], [-4.2, 4.2, 19.64], [-4.2, 4.2, 22.61], [-2.1, 6.31, 22.61], [-2.11, 6.35, 25.76], [-4.21, 4.12, 25.63], [-4.19, 4.31, 28.43], [-2.1, 6.18, 28.59], [-2.1, 10.68, 7.89], [-4.2, 8.29, 7.71], [-4.21, 8.5, 10.55], [-2.1, 10.41, 10.67], [-2.1, 10.51, 13.69], [-4.2, 8.41, 13.69], [-4.2, 8.41, 16.66], [-2.1, 10.51, 16.66], [-2.1, 10.51, 19.64], [-4.2, 8.41, 19.64], [-4.2, 8.41, 22.61], [-2.1, 10.51, 22.61], [-2.11, 10.59, 25.76], [-4.19, 8.32, 25.65], [-4.2, 8.55, 28.42], [-2.12, 10.43, 28.62], [-6.3, 6.47, 7.89], [-4.2, 12.49, 7.71], [-0.0, 0.09, 10.55], [-6.3, 6.2, 10.67], [-6.31, 6.31, 13.69], [0.0, 0.0, 13.69], [0.0, 0.0, 16.66], [-6.31, 6.31, 16.66], [-6.31, 6.31, 19.64], [0.0, 0.0, 19.64], [0.0, 0.0, 22.61], [-6.31, 6.31, 22.61], [-6.29, 6.37, 25.77], [-4.21, 12.54, 25.66], [0.01, 0.16, 28.44], [-6.29, 6.21, 28.62], [2.1, 6.47, 7.89], [0.0, 4.08, 7.71], [-0.0, 4.3, 10.55], [2.1, 6.2, 10.67], [2.1, 6.31, 13.69], [0.0, 4.2, 13.69], [0.0, 4.2, 16.66], [2.1, 6.31, 16.66], [2.1, 6.31, 19.64], [0.0, 4.2, 19.64], [0.0, 4.2, 22.61], [2.1, 6.31, 22.61], [2.09, 6.38, 25.72], [0.0, 4.11, 25.64], [0.02, 4.33, 28.41], [2.09, 6.23, 28.49], [-2.1, 2.27, 7.89], [0.0, 8.29, 7.71], [-0.0, 8.5, 10.55], [-2.1, 2.0, 10.67], [-2.1, 2.1, 13.69], [0.0, 8.41, 13.69], [0.0, 8.41, 16.66], [-2.1, 2.1, 16.66], [-2.1, 2.1, 19.64], [0.0, 8.41, 19.64], [0.0, 8.41, 22.61], [-2.1, 2.1, 22.61], [-2.12, 2.17, 25.75], [-0.01, 8.32, 25.65], [-0.02, 8.54, 28.43], [-2.13, 2.01, 28.6], [1.07, 9.06, 52.81], [-4.19, 3.81, 51.39], [-1.04, 10.11, 50.09], [-2.1, 2.76, 50.08], [1.06, 9.06, 48.75], [-4.19, 3.81, 47.48], [1.06, 9.06, 45.02], [-4.19, 3.81, 43.72], [-1.04, 10.11, 42.38], [-2.09, 2.75, 42.38], [1.06, 9.06, 41.04], [-4.19, 3.81, 39.73], [1.06, 9.06, 37.28], [-4.19, 3.81, 36.01], [-1.02, 10.14, 34.65], [-2.11, 2.76, 34.66], [1.06, 9.08, 33.36], [-4.18, 3.83, 31.92], [-1.04, 4.86, 52.81], [-2.09, 8.01, 51.39], [-3.14, 5.91, 50.09], [0.01, 6.96, 50.08], [-1.04, 4.86, 48.75], [-2.09, 8.01, 47.48], [-1.04, 4.86, 45.02], [-2.09, 8.01, 43.72], [-3.14, 5.91, 42.38], [0.01, 6.96, 42.38], [-1.04, 4.86, 41.04], [-2.09, 8.01, 39.73], [-1.04, 4.86, 37.28], [-2.09, 8.01, 35.98], [-3.15, 5.89, 34.66], [0.0, 6.97, 34.67], [-1.05, 4.86, 33.36], [-2.08, 8.03, 32.04], [-3.14, 11.16, 52.81], [0.01, 1.7, 51.39], [3.17, 8.01, 50.09], [-6.3, 4.86, 50.08], [-3.14, 11.16, 48.75], [0.01, 1.7, 47.48], [-3.14, 11.16, 45.02], [0.01, 1.7, 43.72], [3.17, 8.01, 42.38], [-6.29, 4.86, 42.38], [-3.14, 11.16, 41.04], [0.01, 1.7, 39.73], [-3.14, 11.16, 37.28], [0.01, 1.7, 35.98], [3.17, 8.02, 34.66], [-6.27, 4.85, 34.66], [-3.12, 11.17, 33.34], [0.0, 1.69, 32.03], [-5.24, 6.96, 52.81], [2.11, 5.91, 51.39], [1.06, 3.8, 50.09], [-4.2, 9.06, 50.08], [-5.25, 6.96, 48.75], [2.12, 5.91, 47.48], [-5.24, 6.96, 45.02], [2.12, 5.91, 43.72], [1.06, 3.81, 42.38], [-4.19, 9.06, 42.38], [-5.24, 6.96, 41.04], [2.12, 5.91, 39.73], [-5.24, 6.96, 37.28], [2.12, 5.9, 35.96], [1.05, 3.78, 34.67], [-4.18, 9.05, 34.66], [-5.24, 6.94, 33.35], [2.11, 5.89, 32.14]], "largest_force_eV_per_A": 0.03}, "run_times": ["structure search with the learned potential PET-MAD and D3 (152 atoms): 193 s on 16 vCPUs (AMD EPYC).", "r²SCAN+rVV10 potentials and edges of a bulk crystal in our DFT code, 2 runs (2 to 6 atoms): 3 to 5 s each on 16 vCPUs (AMD EPYC, Intel Xeon).", "HSE06 band edges of a bulk crystal in our DFT code, 2 runs (2 to 6 atoms): 5 to 8 s each on 16 vCPUs (AMD EPYC).", "r²SCAN+rVV10 relaxation of a slab in our DFT code, 3 runs (72 to 152 atoms): 70 to 582 s each on 16 vCPUs (Intel Xeon).", "r²SCAN+rVV10 single point of a slab in our DFT code, 3 runs (72 to 152 atoms): 57 to 183 s each on 16 vCPUs (Intel Xeon)."]}